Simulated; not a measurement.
{"material": "Pm-3m ScF₃(110) on F-43m BeSe(110)", "family": "junctions of semiconductors and insulators", "design": {"substrate": "BeSe", "film": "ScF3", "fit": 1}, "method": "One abrupt interface between two stoichiometric slabs in vacuum, at 0 K, with the film strained to the substrate. Indices are on the axes of each space group's standard setting. Each crystal was relaxed beforehand in r²SCAN+rVV10 in VASP. The learned potential PET-MAD ranked its faces and endings, and with D3 chose the arrangement, and but for magnetic metals and some other magnets set the film's thinning and inner displacements and each slab's far face, which DFT holds as they are. r²SCAN+rVV10 in our DFT code (PAW, 480 eV, dipole correction) relaxed up to 6 Å on each side of the interface, and the same atoms of each slab alone, for up to three pairs of endings. The values are those of the pair with the highest work of separation less the cost of its two cuts, which is the potential's less what the bare slabs gain in DFT. Band edges are those of the unstrained bulk crystals in HSE06, plus any spin–orbit shift from r²SCAN in VASP, lined up by the atoms' potentials in each slab's middle, and followed to the interface along any field there.", "check_against_measurements": {"summary": "The valence offsets were compared with published measurements on 103 pairs, whatever face was measured, and the conduction offsets on 40, many of them derived from measured gaps. They were 0.91 and 0.93 eV off (root mean square). Half of the valence offsets were within 0.38 eV, but 19 missed by over 1 eV, and the worst by 3.9 eV. Sorted afterwards, those with a face that is said to be made neutral by a partly filled plane, or with a warning of a field, did no better than predicting no change, and those with a gap of over 6 eV were about 1.2 eV off. The work and the dipole are unchecked. About a fifth of the library was added after this comparison: most of its magnets, ordered alloys and semimetals, every crystal of over 24 atoms, and those with Pr, Nd or a noble gas.", "properties": {"valence offset": {"bar": "missed, with a mean error in a change of 0.92 eV, against a bar of 0.35 and 1.76 for predicting no change", "least_change_taken_as_resolved": "0.95 eV"}, "conduction offset": {"bar": "missed, with a mean error in a change of 0.70 eV, against a bar of 0.35 and 1.42 for predicting no change", "least_change_taken_as_resolved": "0.95 eV"}}}, "known_limit": "Our DFT code often warns that a k-mesh, which is shifted off Γ, lacks the crystal's symmetry. For 107 bulk crystals with that warning, the HSE06 gaps were within 0.1 eV of VASP's. Its effect on the slabs is untested.", "warnings": ["Nothing tests how far the two crystals would react in time, or whether this interface could be grown. Other faces, endings or oxygen contents can give very different values."], "caution": "Some of these results are doubtful; see the notes after them.", "substrate": {"formula": "BeSe", "space_group": "F-43m", "lattice_lengths_A": [5.156, 5.156, 5.156], "face": "(110)", "cells_in_the_ending": 1, "outer_planes_before_relaxing": "BeSe, BeSe at 1.8 Å", "on_the_relaxed_bare_face": "each element's outermost atom lies at a depth of 0.0 Å for Se and 0.5 Å for Be", "hse06_gap_eV": 3.34, "r2scan_rvv10_gap_without_spin_orbit_coupling_eV": 3.06, "spin_orbit_coupling_included": true, "bare_ionisation_energy_eV": 6.39, "bare_electron_affinity_eV": 3.05}, "film": {"formula": "ScF3", "space_group": "Pm-3m", "lattice_lengths_A": [4.032, 4.032, 4.032], "face": "(110)", "cells_in_the_ending": 1, "outer_planes_before_relaxing": "F, ScF at 1.4 Å, F₂ at 2.9 Å (the cut goes through a plane of F₂, and leaves it partly filled, with F)", "on_the_relaxed_bare_face": "each element's outermost atom lies at a depth of 0.0 Å for F and 1.8 Å for Sc", "note": "The lattice lengths are the unstrained crystal's, and the bare levels the strained film's.", "hse06_gap_eV": 8.79, "r2scan_rvv10_gap_without_spin_orbit_coupling_eV": 6.98, "spin_orbit_coupling_included": false, "bare_ionisation_energy_eV": 13.0, "bare_electron_affinity_eV": 4.21}, "fit": "3 cells of ScF₃(110) on 4 of BeSe(110), with [1-11] along [1-10], in 75.2 Å² and 164 atoms; the film is strained by +4.4% and +4.4% in the plane and −3.6% along its normal", "values": {"valence_offset_eV": -5.91, "conduction_offset_eV": -0.46, "work_of_separation_J_per_m2": 1.06, "shortest_distance_across_A": 1.53, "interface_dipole_eV": 0.7, "alignment": "staggered (type II), with the lower conduction edge in ScF₃ and the higher valence edge in BeSe"}, "standard_errors": {}, "definitions": {"valence_offset_eV": "The film's valence edge less the substrate's.", "conduction_offset_eV": "The film's conduction edge less the substrate's.", "work_of_separation_J_per_m2": "The energy to part the interface into two relaxed slabs, with the film still strained.", "shortest_distance_across_A": "The shortest distance between an atom of the substrate and one of the film.", "interface_dipole_eV": "How far joining raises the film's levels against the substrate's, from where a common vacuum level puts them."}, "search": ["the learned potential PET-MAD, with D3's dispersion, relaxed 32 placings, and has a work of separation of 1.12 J/m² for this one", "BeSe ends, before relaxing and in one cell of its face, in BeSe, BeSe at 1.8 Å", "ScF₃ ends, before relaxing and in one cell of its face, in F, ScF at 1.4 Å, F₂ at 2.9 Å (the cut goes through a plane of F₂, and leaves it partly filled, with F)"], "other_endings": [], "bonding": "shortest distance across 1.53 Å (F–Be, the film's atom first); contacts within 1.17 times their covalent radii and 0.7 Å of both atoms' shortest: F–Be 5.3 per nm² at 1.53–1.58 Å, Sc–Se 4.0 per nm² at 2.66–2.89 Å", "structure": {"cell_A": [[7.291, 0.0, 0.0], [0.0, 10.311, 0.0], [0.0, 0.0, 50.4]], "symbols": "Be Se Be Se Be Se Be Se Be Se Be Se Be Se Be Se Be Se Be Se Be Se Be Se Be Se Be Se Be Se Be Se Be Se Be Se Be Se Be Se Be Se Be Se Be Se Be Se Be Se Be Se Be Se Be Se Be Se Be Se Be Se Be Se Be Se Be Se Be Se Be Se Be Se Be Se Be Se Be Se F Sc F F F Sc F F F Sc F F F Sc F F F Sc F F F Sc F F F Sc F F F Sc F F F Sc F F F Sc F F F Sc F F F Sc F F F Sc F F F Sc F F F Sc F F F Sc F F F Sc F F F Sc F F F Sc F F F Sc F F F Sc F F", "substrate_atoms": 80, "positions_from_the_learned_potential_A": [[1.82, 2.21, 7.35], [0.0, 1.21, 6.81], [0.0, 0.01, 8.68], [1.82, 3.87, 8.75], [1.82, 2.57, 10.57], [0.0, 1.28, 10.55], [0.0, 0.0, 12.37], [1.82, 3.87, 12.37], [1.82, 2.58, 14.2], [0.0, 1.29, 14.2], [0.0, 0.0, 16.02], [1.82, 3.87, 16.02], [1.82, 2.58, 17.84], [0.0, 1.29, 17.84], [0.01, 10.29, 19.63], [1.83, 3.87, 19.66], [1.87, 2.58, 21.5], [0.0, 1.33, 21.36], [7.22, 10.3, 23.08], [1.91, 3.88, 23.36], [1.82, 7.36, 7.35], [0.0, 6.36, 6.81], [0.0, 5.17, 8.68], [1.82, 9.03, 8.75], [1.82, 7.73, 10.57], [0.0, 6.44, 10.55], [0.0, 5.16, 12.37], [1.82, 9.02, 12.37], [1.82, 7.73, 14.2], [0.0, 6.44, 14.2], [0.0, 5.16, 16.02], [1.82, 9.02, 16.02], [1.82, 7.73, 17.84], [0.0, 6.44, 17.84], [7.29, 5.14, 19.65], [1.82, 9.0, 19.68], [1.79, 7.7, 21.53], [7.27, 6.4, 21.46], [7.24, 5.03, 23.27], [1.77, 9.01, 23.37], [5.47, 2.21, 7.35], [3.65, 1.21, 6.81], [3.65, 0.01, 8.68], [5.47, 3.87, 8.75], [5.47, 2.57, 10.57], [3.65, 1.28, 10.55], [3.65, 0.0, 12.37], [5.47, 3.87, 12.37], [5.47, 2.58, 14.2], [3.65, 1.29, 14.2], [3.65, 0.0, 16.02], [5.47, 3.87, 16.02], [5.47, 2.58, 17.84], [3.65, 1.29, 17.84], [3.64, 10.29, 19.65], [5.46, 3.87, 19.65], [5.45, 2.58, 21.49], [3.65, 1.26, 21.45], [3.61, 0.01, 23.32], [5.48, 3.66, 23.39], [5.47, 7.36, 7.35], [3.65, 6.36, 6.81], [3.65, 5.17, 8.68], [5.47, 9.03, 8.75], [5.47, 7.73, 10.57], [3.65, 6.44, 10.55], [3.65, 5.16, 12.37], [5.47, 9.02, 12.37], [5.47, 7.73, 14.2], [3.65, 6.44, 14.2], [3.65, 5.16, 16.02], [5.47, 9.02, 16.02], [5.47, 7.73, 17.84], [3.65, 6.44, 17.84], [3.64, 5.16, 19.67], [5.47, 9.02, 19.66], [5.46, 7.73, 21.51], [3.64, 6.45, 21.48], [3.85, 5.14, 23.29], [5.42, 8.94, 23.39], [3.16, 3.19, 43.59], [3.16, 3.2, 41.77], [4.37, 4.91, 41.63], [6.68, 0.69, 40.62], [4.49, 2.25, 40.63], [5.58, 1.47, 39.15], [6.79, 3.19, 39.11], [4.37, 2.33, 37.8], [6.8, 0.61, 37.8], [3.15, 3.18, 36.42], [4.37, 4.9, 36.42], [6.8, 0.61, 35.05], [4.37, 2.33, 35.05], [5.58, 1.47, 33.67], [6.8, 3.18, 33.67], [4.37, 2.33, 32.3], [6.8, 0.61, 32.3], [3.15, 3.18, 30.93], [4.37, 4.9, 30.93], [6.8, 0.61, 29.55], [4.37, 2.33, 29.55], [5.57, 1.48, 28.24], [6.86, 3.14, 28.18], [4.46, 2.45, 26.77], [6.54, 0.46, 26.82], [2.94, 2.7, 25.55], [4.13, 6.03, 24.55], [3.54, 1.02, 24.48], [5.59, 6.63, 43.59], [5.59, 6.64, 41.77], [6.8, 8.35, 41.63], [1.82, 4.12, 40.62], [6.92, 5.68, 40.63], [0.72, 4.91, 39.15], [1.93, 6.62, 39.11], [6.8, 5.76, 37.8], [1.93, 4.04, 37.8], [5.58, 6.62, 36.42], [6.8, 8.34, 36.42], [1.93, 4.04, 35.05], [6.8, 5.76, 35.05], [0.72, 4.9, 33.67], [1.93, 6.62, 33.67], [6.8, 5.76, 32.3], [1.93, 4.04, 32.3], [5.58, 6.62, 30.93], [6.8, 8.34, 30.93], [1.93, 4.04, 29.55], [6.8, 5.76, 29.55], [0.72, 4.9, 28.18], [1.9, 6.62, 28.14], [6.58, 5.64, 26.85], [1.98, 4.09, 26.69], [5.73, 6.9, 25.53], [7.04, 8.26, 26.16], [7.16, 6.06, 24.39], [0.73, 10.06, 43.59], [0.73, 10.07, 41.77], [1.94, 1.48, 41.63], [4.25, 7.56, 40.62], [2.06, 9.12, 40.63], [3.15, 8.35, 39.15], [4.36, 10.06, 39.11], [1.93, 9.2, 37.8], [4.37, 7.48, 37.8], [0.72, 10.06, 36.42], [1.93, 1.47, 36.42], [4.37, 7.48, 35.05], [1.93, 9.2, 35.05], [3.15, 8.34, 33.67], [4.37, 10.06, 33.67], [1.93, 9.2, 32.3], [4.37, 7.48, 32.3], [0.72, 10.06, 30.93], [1.93, 1.47, 30.93], [4.37, 7.48, 29.55], [1.93, 9.2, 29.55], [3.17, 8.34, 28.25], [4.32, 10.1, 28.27], [2.2, 9.17, 26.71], [4.37, 7.55, 26.8], [0.7, 9.98, 25.74], [1.67, 1.41, 26.27], [7.26, 0.9, 24.31]], "relaxed_positions_A": [[1.82, 2.21, 7.35], [0.0, 1.21, 6.81], [0.0, 0.01, 8.68], [1.82, 3.87, 8.75], [1.82, 2.57, 10.57], [0.0, 1.28, 10.55], [0.0, 0.0, 12.37], [1.82, 3.87, 12.37], [1.82, 2.58, 14.2], [0.0, 1.29, 14.2], [0.0, 0.0, 16.02], [1.82, 3.87, 16.02], [1.82, 2.58, 17.84], [0.0, 1.29, 17.84], [0.01, 10.3, 19.63], [1.83, 3.87, 19.67], [1.87, 2.58, 21.5], [0.01, 1.33, 21.38], [7.24, 10.32, 23.08], [1.9, 3.89, 23.37], [1.82, 7.36, 7.35], [0.0, 6.36, 6.81], [0.0, 5.17, 8.68], [1.82, 9.03, 8.75], [1.82, 7.73, 10.57], [0.0, 6.44, 10.55], [0.0, 5.16, 12.37], [1.82, 9.02, 12.37], [1.82, 7.73, 14.2], [0.0, 6.44, 14.2], [0.0, 5.16, 16.02], [1.82, 9.02, 16.02], [1.82, 7.73, 17.84], [0.0, 6.44, 17.84], [7.28, 5.15, 19.65], [1.82, 9.0, 19.68], [1.8, 7.7, 21.53], [7.28, 6.41, 21.47], [7.23, 5.05, 23.28], [1.78, 9.0, 23.4], [5.47, 2.21, 7.35], [3.65, 1.21, 6.81], [3.65, 0.01, 8.68], [5.47, 3.87, 8.75], [5.47, 2.57, 10.57], [3.65, 1.28, 10.55], [3.65, 0.0, 12.37], [5.47, 3.87, 12.37], [5.47, 2.58, 14.2], [3.65, 1.29, 14.2], [3.65, 0.0, 16.02], [5.47, 3.87, 16.02], [5.47, 2.58, 17.84], [3.65, 1.29, 17.84], [3.64, 10.3, 19.66], [5.46, 3.87, 19.67], [5.45, 2.59, 21.51], [3.66, 1.26, 21.47], [3.6, 0.02, 23.34], [5.48, 3.68, 23.43], [5.47, 7.36, 7.35], [3.65, 6.36, 6.81], [3.65, 5.17, 8.68], [5.47, 9.03, 8.75], [5.47, 7.73, 10.57], [3.65, 6.44, 10.55], [3.65, 5.16, 12.37], [5.47, 9.02, 12.37], [5.47, 7.73, 14.2], [3.65, 6.44, 14.2], [3.65, 5.16, 16.02], [5.47, 9.02, 16.02], [5.47, 7.73, 17.84], [3.65, 6.44, 17.84], [3.65, 5.17, 19.67], [5.47, 9.02, 19.68], [5.46, 7.74, 21.51], [3.65, 6.45, 21.5], [3.85, 5.16, 23.31], [5.44, 8.96, 23.42], [3.15, 3.2, 43.59], [3.16, 3.21, 41.77], [4.36, 4.93, 41.62], [6.68, 0.7, 40.61], [4.48, 2.26, 40.62], [5.58, 1.49, 39.14], [6.79, 3.2, 39.1], [4.36, 2.34, 37.79], [6.79, 0.62, 37.79], [3.14, 3.2, 36.42], [4.36, 4.92, 36.42], [6.79, 0.62, 35.04], [4.36, 2.34, 35.04], [5.57, 1.48, 33.67], [6.79, 3.2, 33.67], [4.36, 2.34, 32.29], [6.79, 0.62, 32.29], [3.14, 3.2, 30.92], [4.36, 4.92, 30.92], [6.79, 0.62, 29.54], [4.36, 2.34, 29.54], [5.56, 1.5, 28.2], [6.84, 3.16, 28.18], [4.42, 2.46, 26.8], [6.52, 0.48, 26.81], [2.92, 2.71, 25.53], [4.14, 6.05, 24.58], [3.54, 1.03, 24.52], [5.58, 6.64, 43.59], [5.59, 6.65, 41.77], [6.79, 8.36, 41.62], [1.82, 4.14, 40.61], [6.91, 5.7, 40.62], [0.72, 4.92, 39.14], [1.92, 6.64, 39.1], [6.79, 5.78, 37.79], [1.93, 4.06, 37.79], [5.57, 6.64, 36.42], [6.79, 8.36, 36.42], [1.93, 4.06, 35.04], [6.79, 5.78, 35.04], [0.71, 4.92, 33.67], [1.93, 6.64, 33.67], [6.79, 5.78, 32.29], [1.93, 4.06, 32.29], [5.57, 6.64, 30.92], [6.79, 8.36, 30.92], [1.93, 4.06, 29.54], [6.79, 5.78, 29.54], [0.7, 4.91, 28.13], [1.91, 6.64, 28.15], [6.59, 5.68, 26.87], [1.96, 4.08, 26.72], [5.74, 6.97, 25.5], [7.04, 8.29, 26.2], [7.16, 6.09, 24.41], [0.72, 10.08, 43.59], [0.72, 10.09, 41.77], [1.93, 1.49, 41.62], [4.25, 7.58, 40.61], [2.05, 9.14, 40.62], [3.15, 8.36, 39.14], [4.36, 10.08, 39.1], [1.93, 9.21, 37.79], [4.36, 7.5, 37.79], [0.71, 10.07, 36.42], [1.93, 1.48, 36.42], [4.36, 7.5, 35.04], [1.93, 9.21, 35.04], [3.14, 8.36, 33.67], [4.36, 10.07, 33.67], [1.93, 9.21, 32.29], [4.36, 7.5, 32.29], [0.71, 10.07, 30.92], [1.93, 1.48, 30.92], [4.36, 7.5, 29.54], [1.93, 9.21, 29.54], [3.17, 8.36, 28.22], [4.32, 10.11, 28.29], [2.21, 9.22, 26.73], [4.4, 7.58, 26.83], [0.7, 9.99, 25.72], [1.67, 1.42, 26.29], [7.28, 0.93, 24.33]], "largest_force_eV_per_A": 0.047}, "notes_on_the_results": {"warnings": ["In the slab of ScF₃, the elements' potentials have shifted from the bulk's by amounts that differ by 0.43 eV, and their mean places its edges.", "ScF₃'s bare levels, and so the dipole, are those of its partly filled plane, and may be far from a real surface's. So may the line-up, where the crystals hardly bond.", "The joined cell has rearranged, moving an atom of F in ScF₃ by 2.8 Å, and another search could end elsewhere.", "The crystals have begun to react or mix, and the values include that. These atoms have lost at least half of their shortest bonds to their own crystal, and are bonded to the other: 1 F of ScF₃ (from Sc to Be).", "Alone, the slab of ScF₃ has rearranged, moving an atom of F by 1.5 Å. Its bare levels are that slab's, and the work is measured against it."]}, "run_times": ["structure search with the learned potential PET-MAD and D3 (164 atoms): 341 s on 16 vCPUs (Intel Xeon).", "r²SCAN+rVV10 potentials and edges of a bulk crystal in our DFT code, 2 runs (2 to 4 atoms): 5 to 6 s each on 16 vCPUs (AMD EPYC, Intel Xeon).", "HSE06 band edges of a bulk crystal in our DFT code, 2 runs (2 to 4 atoms): 5 to 9 s each on 16 vCPUs (AMD EPYC).", "r²SCAN+rVV10 relaxation of a slab in our DFT code, 3 runs (80 to 164 atoms): 101 to 413 s each on 16 vCPUs (Intel Xeon).", "r²SCAN+rVV10 single point of a slab in our DFT code, 3 runs (80 to 164 atoms): 47 to 223 s each on 16 vCPUs (Intel Xeon)."]}